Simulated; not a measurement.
{"material": "F-43m GaAs(100) on I4mm Pb₂ZrTiO₆(110) [perovskite (100)]", "family": "junctions of semiconductors and insulators", "design": {"substrate": "Pb2ZrTiO6", "film": "GaAs", "fit": 1}, "method": "One abrupt interface between two stoichiometric slabs in vacuum, at 0 K, with the film strained to the substrate. Indices are on the axes of each space group's standard setting. Each crystal was relaxed beforehand in r²SCAN+rVV10 in VASP. The learned potential PET-MAD ranked its faces and endings, and with D3 chose the arrangement, and but for magnetic metals and some other magnets set the film's thinning and inner displacements and each slab's far face, which DFT holds as they are. r²SCAN+rVV10 in our DFT code (PAW, 480 eV, dipole correction) relaxed up to 6 Å on each side of the interface, and the same atoms of each slab alone, for up to three pairs of endings. The values are those of the pair with the highest work of separation less the cost of its two cuts, which is the potential's less what the bare slabs gain in DFT. Band edges are those of the unstrained bulk crystals in HSE06, plus any spin–orbit shift, lined up by the atoms' potentials in each slab's middle, and followed to the interface along any field there. The spin–orbit shifts of Pb₂ZrTiO₆ are HSE06's own, on that build. They're how far the whole zone's edges move, against the mean potential, when the coupling is turned on. The spin–orbit shifts of GaAs are from r²SCAN in VASP.", "check_against_measurements": {"summary": "The valence offsets were compared with published measurements on 103 pairs, whatever face was measured, and the conduction offsets on 40, many of them derived from measured gaps. They were 0.91 and 0.93 eV off (root mean square). Half of the valence offsets were within 0.38 eV, but 19 missed by over 1 eV, and the worst by 3.9 eV. Sorted afterwards, those with a face that is said to be made neutral by a partly filled plane, or with a warning of a field, did no better than predicting no change, and those with a gap of over 6 eV were about 1.2 eV off. The work and the dipole are unchecked. About a fifth of the library was added after this comparison: most of its magnets, ordered alloys and semimetals, every crystal of over 24 atoms, and those with Pr, Nd or a noble gas.", "properties": {"valence offset": {"bar": "missed, with a mean error in a change of 0.92 eV, against a bar of 0.35 and 1.76 for predicting no change", "least_change_taken_as_resolved": "0.95 eV"}, "conduction offset": {"bar": "missed, with a mean error in a change of 0.70 eV, against a bar of 0.35 and 1.42 for predicting no change", "least_change_taken_as_resolved": "0.95 eV"}}}, "known_limit": "Our DFT code often warns that a k-mesh, which is shifted off Γ, lacks the crystal's symmetry. For 107 bulk crystals with that warning, the HSE06 gaps were within 0.1 eV of VASP's. Its effect on the slabs is untested.", "warnings": ["Pb₂ZrTiO₆ is a small ordered cell, which stands for a crystal whose mixed atoms are usually disordered. Its gap and band edges may differ from a random one's by a few tenths of an eV.", "Nothing tests how far the two crystals would react in time, or whether this interface could be grown. Other faces, endings or oxygen contents can give very different values."], "caution": "Some of these results are doubtful; see the notes after them.", "substrate": {"formula": "Pb2ZrTiO6", "space_group": "I4mm", "lattice_lengths_A": [5.683, 5.683, 8.287], "face": "(110)", "cells_in_the_ending": 1, "outer_planes_before_relaxing": "ZrTiO₄, Pb₂O₂ at 2.0 Å", "on_the_relaxed_bare_face": "each element's outermost atom lies at a depth of 0.0 Å for O, 0.1 Å for Zr, 0.2 Å for Ti and 1.7 Å for Pb", "hse06_gap_eV": 3.11, "r2scan_rvv10_gap_without_spin_orbit_coupling_eV": 2.58, "spin_orbit_coupling_included": true, "bare_ionisation_energy_eV": 5.81, "bare_electron_affinity_eV": 2.7}, "film": {"formula": "GaAs", "space_group": "F-43m", "lattice_lengths_A": [5.65, 5.65, 5.65], "face": "(100)", "cells_in_the_ending": 2, "outer_planes_before_relaxing": "Ga, As₂ at 1.4 Å, Ga₂ at 2.8 Å", "on_the_relaxed_bare_face": "each element's outermost atom lies at a depth of 0.0 Å for Ga and 0.1 Å for As", "note": "The lattice lengths are the unstrained crystal's, and the bare levels the strained film's.", "hse06_gap_eV": 1.31, "r2scan_rvv10_gap_without_spin_orbit_coupling_eV": 1.02, "spin_orbit_coupling_included": true, "bare_ionisation_energy_eV": 4.94, "bare_electron_affinity_eV": 3.63}, "fit": "2 cells of GaAs(100) on 1 of Pb₂ZrTiO₆(110), with [001] along [1-11], in 33.3 Å² and 82 atoms; the film is strained by +3.7% and +0.6% in the plane and −2.0% along its normal", "values": {"valence_offset_eV": 1.94, "conduction_offset_eV": 0.14, "work_of_separation_J_per_m2": 1.22, "shortest_distance_across_A": 1.88, "interface_dipole_eV": 1.07, "alignment": "between types I and II, as the two conduction edges are nearly level"}, "standard_errors": {}, "definitions": {"valence_offset_eV": "The film's valence edge less the substrate's.", "conduction_offset_eV": "The film's conduction edge less the substrate's.", "work_of_separation_J_per_m2": "The energy to part the interface into two relaxed slabs, with the film still strained.", "shortest_distance_across_A": "The shortest distance between an atom of the substrate and one of the film.", "interface_dipole_eV": "How far joining raises the film's levels against the substrate's, from where a common vacuum level puts them."}, "search": ["the learned potential PET-MAD, with D3's dispersion, relaxed 32 placings of 4 pairs of endings, and has a work of separation of 1.19 J/m² for this one", "Pb₂ZrTiO₆ ends, before relaxing and in one cell of its face, in ZrTiO₄, Pb₂O₂ at 2.0 Å", "GaAs(100) is made neutral by a partly filled outer plane, and ends, before relaxing and in 2 cells of its face, in Ga, As₂ at 1.4 Å, Ga₂ at 2.8 Å", "Pb₂ZrTiO₆'s indices are on its ordered cell's axes, and its (110) is the (100) face of its parent perovskite"], "other_endings": null, "bonding": "shortest distance across 1.88 Å (Ga–O, the film's atom first); contacts within 1.17 times their covalent radii and 0.7 Å of both atoms' shortest: Ga–O 3.0 per nm² at 1.88 Å, As–Zr 3.0 per nm² at 2.89 Å, As–Ti 3.0 per nm² at 2.91 Å", "structure": {"cell_A": [[5.772, 0.0, 0.0], [-0.177, 5.769, 0.0], [0.0, 0.0, 53.76]], "symbols": "O Pb Pb O Zr Ti O O O O O Pb Pb O Zr Ti O O O O O Pb Pb O Zr Ti O O O O O Pb Pb O Zr Ti O O O O O Pb Pb O Zr Ti O O O O Ga As As Ga Ga As As Ga Ga As As Ga Ga As As Ga Ga As As Ga Ga As As Ga Ga As As Ga Ga As As Ga", "substrate_atoms": 50, "positions_from_the_learned_potential_A": [[4.8, 1.56, 6.65], [4.09, 3.87, 6.75], [1.29, 1.43, 6.68], [1.72, 3.7, 6.78], [4.5, 1.13, 8.64], [1.47, 4.09, 8.6], [3.43, 2.86, 8.7], [-0.03, 5.16, 8.54], [2.82, 5.53, 8.57], [0.63, 2.26, 8.74], [1.74, 3.92, 10.61], [1.43, 1.33, 10.76], [4.18, 4.1, 10.7], [4.72, 1.11, 10.73], [1.51, 4.14, 12.69], [4.49, 1.24, 12.69], [0.11, 5.5, 12.69], [3.18, 2.52, 12.69], [0.28, 2.45, 12.69], [3.16, 5.42, 12.69], [4.69, 1.05, 14.64], [4.25, 4.28, 14.7], [1.45, 1.39, 14.7], [1.72, 3.93, 14.76], [4.48, 1.25, 16.71], [1.52, 4.12, 16.71], [3.08, 2.61, 16.71], [0.2, 5.4, 16.71], [3.07, 5.33, 16.71], [0.36, 2.53, 16.71], [1.72, 3.93, 18.66], [1.45, 1.39, 18.72], [4.25, 4.28, 18.72], [4.69, 1.05, 18.78], [1.54, 4.13, 20.71], [4.51, 1.28, 20.73], [0.07, 5.44, 20.76], [3.2, 2.55, 20.73], [0.3, 2.43, 20.61], [3.12, 5.47, 20.81], [4.77, 1.21, 22.69], [4.45, 4.32, 22.74], [1.51, 1.36, 22.79], [1.45, 3.8, 22.78], [4.4, 1.27, 24.71], [1.56, 4.22, 24.6], [3.0, 2.61, 24.62], [0.2, 5.42, 24.59], [2.99, 5.4, 24.44], [0.25, 2.62, 25.01], [3.07, 5.5, 47.11], [1.6, 1.33, 47.05], [4.73, 3.9, 47.05], [3.16, 2.61, 45.55], [0.19, 5.5, 45.56], [1.68, 4.06, 44.15], [4.66, 1.18, 44.15], [3.08, 5.5, 42.76], [0.28, 2.62, 42.76], [1.77, 1.18, 41.39], [4.57, 4.06, 41.39], [3.17, 2.62, 39.99], [0.19, 5.5, 39.99], [1.68, 4.06, 38.62], [4.66, 1.18, 38.62], [3.08, 5.5, 37.22], [0.28, 2.62, 37.22], [1.77, 1.18, 35.85], [4.57, 4.06, 35.85], [3.17, 2.62, 34.45], [0.19, 5.5, 34.45], [1.68, 4.06, 33.08], [4.66, 1.18, 33.08], [3.08, 5.51, 31.66], [0.28, 2.62, 31.69], [1.76, 1.19, 30.31], [4.58, 4.05, 30.33], [3.16, 2.64, 28.9], [0.22, 5.47, 28.91], [1.87, 4.26, 27.47], [4.48, 0.98, 27.56], [0.31, 2.6, 26.9]], "relaxed_positions_A": [[4.8, 1.56, 6.65], [4.09, 3.87, 6.75], [1.29, 1.43, 6.68], [1.72, 3.7, 6.78], [4.5, 1.13, 8.64], [1.47, 4.09, 8.6], [3.43, 2.86, 8.7], [-0.03, 5.16, 8.54], [2.82, 5.53, 8.57], [0.63, 2.26, 8.74], [1.74, 3.92, 10.61], [1.43, 1.33, 10.76], [4.18, 4.1, 10.7], [4.72, 1.11, 10.73], [1.51, 4.14, 12.69], [4.49, 1.24, 12.69], [0.11, 5.5, 12.69], [3.18, 2.52, 12.69], [0.28, 2.45, 12.69], [3.16, 5.42, 12.69], [4.69, 1.05, 14.64], [4.25, 4.28, 14.7], [1.45, 1.39, 14.7], [1.72, 3.93, 14.76], [4.48, 1.25, 16.71], [1.52, 4.12, 16.71], [3.08, 2.61, 16.71], [0.2, 5.4, 16.71], [3.07, 5.33, 16.71], [0.36, 2.53, 16.71], [1.72, 3.93, 18.66], [1.45, 1.39, 18.72], [4.25, 4.28, 18.72], [4.69, 1.05, 18.78], [1.53, 4.13, 20.71], [4.51, 1.28, 20.72], [0.07, 5.45, 20.77], [3.2, 2.55, 20.72], [0.3, 2.43, 20.61], [3.12, 5.47, 20.81], [4.77, 1.22, 22.69], [4.45, 4.3, 22.76], [1.5, 1.35, 22.78], [1.44, 3.8, 22.78], [4.39, 1.26, 24.71], [1.55, 4.21, 24.59], [3.0, 2.61, 24.64], [0.18, 5.42, 24.59], [2.98, 5.4, 24.42], [0.24, 2.63, 25.0], [3.08, 5.5, 47.13], [1.61, 1.34, 47.07], [4.73, 3.9, 47.07], [3.17, 2.62, 45.57], [0.2, 5.5, 45.57], [1.69, 4.06, 44.17], [4.67, 1.18, 44.17], [3.09, 5.5, 42.77], [0.29, 2.62, 42.77], [1.78, 1.18, 41.41], [4.58, 4.06, 41.41], [3.18, 2.62, 40.0], [0.2, 5.5, 40.0], [1.69, 4.06, 38.64], [4.66, 1.18, 38.64], [3.09, 5.5, 37.23], [0.29, 2.62, 37.23], [1.78, 1.18, 35.87], [4.58, 4.06, 35.87], [3.18, 2.62, 34.47], [0.2, 5.5, 34.47], [1.69, 4.06, 33.1], [4.66, 1.18, 33.1], [3.09, 5.51, 31.68], [0.29, 2.62, 31.7], [1.77, 1.19, 30.33], [4.59, 4.05, 30.34], [3.17, 2.64, 28.92], [0.23, 5.47, 28.93], [1.88, 4.25, 27.49], [4.51, 0.99, 27.58], [0.33, 2.6, 26.88]], "largest_force_eV_per_A": 0.049}, "notes_on_the_results": {"warnings": ["The slab of GaAs carries a field, by which its levels are put 0.14 eV higher at the interface than in its middle. The values are less sure for that.", "GaAs's bare levels, and so the dipole, are those of its partly filled plane, and may be far from a real surface's. So may the line-up, where the crystals hardly bond.", "The comparison with measurements had no search of the whole zone, and took every spin–orbit shift from r²SCAN, so it doesn't test how the edges of Pb₂ZrTiO₆ are found here."], "why_null": "Values of other_endings that aren't known to be sound are left out."}, "run_times": ["structure search with the learned potential PET-MAD and D3 (82 atoms): 181 s on 16 vCPUs (Intel Xeon).", "r²SCAN+rVV10 potentials and edges of a bulk crystal in our DFT code, 2 runs (2 to 10 atoms): 7 to 9 s each on 16 vCPUs (AMD EPYC, Intel Xeon).", "HSE06 band edges of a bulk crystal in our DFT code, 2 runs (2 to 10 atoms): 11 to 39 s each on 16 vCPUs (Intel Xeon).", "r²SCAN+rVV10 relaxation of a slab in our DFT code, 7 runs (32 to 82 atoms): 33 to 338 s each on 16 vCPUs (AMD EPYC).", "r²SCAN+rVV10 single point of a slab in our DFT code, 7 runs (32 to 82 atoms): 16 to 154 s each on 16 vCPUs (AMD EPYC, Intel Xeon).", "HSE06 band edges of Pb₂ZrTiO₆, at listed points and over the zone, in our DFT code (10 atoms): 21 s on 16 vCPUs (AMD EPYC).", "HSE06 band edges of Pb₂ZrTiO₆ over the zone, without and with spin–orbit coupling, each started from r²SCAN, in our DFT code (10 atoms): 351 s on 16 vCPUs (Intel Xeon).", "HSE06 band edges of GaAs, at listed points and over the zone, in our DFT code (2 atoms): 12 s on 16 vCPUs (AMD EPYC)."]}